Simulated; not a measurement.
{"material": "C2/c Y₂MoO₆(010) on P-43m Cu₃VSe₄(110)", "family": "junctions of semiconductors and insulators", "design": {"substrate": "Cu3VSe4", "film": "Y2MoO6", "fit": 1}, "method": "One abrupt interface between two stoichiometric slabs in vacuum, at 0 K, with the film strained to the substrate. Indices are on the axes of each space group's standard setting. Each crystal was relaxed beforehand in r²SCAN+rVV10 in VASP. The learned potential PET-MAD ranked its faces and endings, and with D3 chose the arrangement, and but for magnetic metals and some other magnets set the film's thinning and inner displacements and each slab's far face, which DFT holds as they are. r²SCAN+rVV10 in our DFT code (PAW, 480 eV, dipole correction) relaxed up to 6 Å on each side of the interface, and the same atoms of each slab alone, for up to three pairs of endings. The values are those of the pair with the highest work of separation less the cost of its two cuts, which is the potential's less what the bare slabs gain in DFT. Band edges are those of the unstrained bulk crystals in HSE06, plus any spin–orbit shift from r²SCAN in VASP, lined up by the atoms' potentials in each slab's middle, and followed to the interface along any field there.", "check_against_measurements": {"summary": "The valence offsets were compared with published measurements on 103 pairs, whatever face was measured, and the conduction offsets on 40, many of them derived from measured gaps. They were 0.91 and 0.93 eV off (root mean square). Half of the valence offsets were within 0.38 eV, but 19 missed by over 1 eV, and the worst by 3.9 eV. Sorted afterwards, those with a face that is said to be made neutral by a partly filled plane, or with a warning of a field, did no better than predicting no change, and those with a gap of over 6 eV were about 1.2 eV off. The work and the dipole are unchecked. About a fifth of the library was added after this comparison: most of its magnets, ordered alloys and semimetals, every crystal of over 24 atoms, and those with Pr, Nd or a noble gas.", "properties": {"valence offset": {"bar": "missed, with a mean error in a change of 0.92 eV, against a bar of 0.35 and 1.76 for predicting no change", "least_change_taken_as_resolved": "0.95 eV"}, "conduction offset": {"bar": "missed, with a mean error in a change of 0.70 eV, against a bar of 0.35 and 1.42 for predicting no change", "least_change_taken_as_resolved": "0.95 eV"}}}, "warnings": ["Only those faces of Y₂MoO₆ that have small cells were tried, so it may have one of lower energy.", "Nothing tests how far the two crystals would react in time, or whether this interface could be grown. Other faces, endings or oxygen contents can give very different values."], "caution": "Some of these results are doubtful; see the notes after them.", "substrate": {"formula": "Cu3VSe4", "space_group": "P-43m", "lattice_lengths_A": [5.546, 5.546, 5.546], "face": "(110)", "cells_in_the_ending": 1, "outer_planes_before_relaxing": "CuSe, CuVSe₂ at 2.0 Å (the cut goes through a plane of Cu₂Se₂, and leaves it partly filled, with CuSe)", "on_the_relaxed_bare_face": "each element's outermost atom lies at a depth of 0.0 Å for Se, 0.3 Å for Cu and 1.9 Å for V", "hse06_gap_eV": 1.7, "r2scan_rvv10_gap_without_spin_orbit_coupling_eV": 0.99, "spin_orbit_coupling_included": true, "bare_ionisation_energy_eV": 5.08, "bare_electron_affinity_eV": 3.38}, "film": {"formula": "Y2MoO6", "space_group": "C2/c", "lattice_lengths_A": [16.307, 10.98, 5.335], "face": "(010)", "cells_in_the_ending": 1, "outer_planes_before_relaxing": "O₄, O₂ at 0.4 Å, Y₃ at 1.0 Å, YMo₂ at 1.3 Å", "on_the_relaxed_bare_face": "each element's outermost atom lies at a depth of 0.0 Å for O, 1.1 Å for Y and 1.1 Å for Mo", "note": "The lattice lengths are the unstrained crystal's, and the bare levels the strained film's.", "hse06_gap_eV": 3.33, "r2scan_rvv10_gap_without_spin_orbit_coupling_eV": 2.3, "spin_orbit_coupling_included": true, "bare_ionisation_energy_eV": 8.06, "bare_electron_affinity_eV": 4.73}, "fit": "1 cell of Y₂MoO₆(010) on 2 of Cu₃VSe₄(110), with [001] along [001], in 87.0 Å² and 240 atoms; the film is strained by +4.2% and +1.1% in the plane and −1.5% along its normal", "values": {"valence_offset_eV": -2.62, "conduction_offset_eV": -0.98, "work_of_separation_J_per_m2": 0.81, "shortest_distance_across_A": 1.82, "interface_dipole_eV": 0.36, "alignment": "staggered (type II), with the lower conduction edge in Y₂MoO₆ and the higher valence edge in Cu₃VSe₄"}, "standard_errors": {"valence_offset_eV": 0.2, "conduction_offset_eV": 0.2, "interface_dipole_eV": 0.2}, "definitions": {"valence_offset_eV": "The film's valence edge less the substrate's.", "conduction_offset_eV": "The film's conduction edge less the substrate's.", "work_of_separation_J_per_m2": "The energy to part the interface into two relaxed slabs, with the film still strained.", "shortest_distance_across_A": "The shortest distance between an atom of the substrate and one of the film.", "interface_dipole_eV": "How far joining raises the film's levels against the substrate's, from where a common vacuum level puts them.", "standard_errors": "Rough allowances for tied endings, a field in a slab, charge in r²SCAN's bands or a semimetal's gap on the k-mesh. They aren't statistical, and leave out the method's own error."}, "search": ["the learned potential PET-MAD, with D3's dispersion, relaxed 48 placings of 2 pairs of endings, and has a work of separation of 0.89 J/m² for this one", "Cu₃VSe₄ ends, before relaxing and in one cell of its face, in CuSe, CuVSe₂ at 2.0 Å (the cut goes through a plane of Cu₂Se₂, and leaves it partly filled, with CuSe)", "Y₂MoO₆ ends, before relaxing and in one cell of its face, in O₄, O₂ at 0.4 Å, Y₃ at 1.0 Å, YMo₂ at 1.3 Å"], "other_endings": ["in the same DFT with Y₂MoO₆ ending in O, O₃ at 0.5 Å, O₂ at 0.8 Å, Y₃ at 1.4 Å (the cut goes through a plane of O₄, and leaves it partly filled, with O), which ranks 0.10 J/m² behind: valence offset −2.58 eV, conduction offset −0.94 eV, dipole +0.12 eV and work of separation 0.74 J/m², with a bare ionisation energy of 7.78 eV for Y₂MoO₆ and O–Cu nearest across (its joined cell's furthest atom, of O, moved 0.97 Å)"], "bonding": "shortest distance across 1.82 Å (O–Cu, the film's atom first); contacts within 1.17 times their covalent radii and 0.7 Å of both atoms' shortest: O–Cu 2.3 per nm² at 1.82–1.89 Å, Y–Se 2.3 per nm² at 2.93–3.26 Å", "structure": {"cell_A": [[5.546, 0.0, 0.0], [0.0, 15.688, 0.0], [0.0, 0.0, 60.48]], "symbols": "Cu Se Cu V Se Se Se Cu Cu Se Cu V Se Se Se Cu Cu Se Cu V Se Se Se Cu Cu Se Cu V Se Se Se Cu Cu Se Cu V Se Se Se Cu Cu Se Cu V Se Se Se Cu Cu Se Cu V Se Se Se Cu Cu Se Cu V Se Se Se Cu Cu Se Cu V Se Se Se Cu Cu Se Cu V Se Se Se Cu Cu Se Cu V Se Se Se Cu Cu Se Cu V Se Se Se Cu O O O O O O Y Y Y Y Mo Mo O O O O O O O O O O O O Mo Mo Y Y Y Y O O O O O O O O O O O O Y Y Y Y Mo Mo O O O O O O O O O O O O Mo Mo Y Y Y Y O O O O O O O O O O O O Y Y Y Y Mo Mo O O O O O O O O O O O O Mo Mo Y Y Y Y O O O O O O O O O O O O Y Y Y Y Mo Mo O O O O O O O O O O O O Mo Mo Y Y Y Y O O O O O O", "substrate_atoms": 96, "positions_from_the_learned_potential_A": [[3.09, 2.01, 7.54], [4.11, 0.02, 7.08], [5.54, 0.0, 8.99], [2.76, 15.67, 9.01], [1.38, 1.98, 9.06], [1.46, 5.95, 8.94], [4.13, 15.66, 10.92], [2.73, 5.87, 10.95], [2.79, 1.95, 10.98], [4.13, 3.93, 11.02], [0.0, 3.92, 12.93], [2.77, 3.92, 12.93], [1.42, 5.84, 12.93], [1.42, 2.0, 12.93], [4.13, 3.92, 14.85], [2.77, 1.96, 14.89], [2.77, 5.88, 14.89], [4.13, 0.0, 14.93], [0.0, 0.0, 16.86], [2.77, 0.0, 16.86], [1.42, 1.92, 16.86], [1.42, 5.92, 16.86], [4.13, 0.0, 18.78], [2.77, 5.88, 18.82], [2.77, 1.96, 18.82], [4.13, 3.92, 18.86], [0.0, 3.92, 20.78], [2.77, 3.92, 20.78], [1.42, 5.84, 20.78], [1.42, 2.0, 20.78], [4.13, 3.92, 22.7], [2.77, 1.96, 22.74], [2.77, 5.88, 22.74], [4.13, 0.0, 22.78], [0.0, 0.0, 24.7], [2.77, 0.0, 24.7], [1.42, 1.92, 24.7], [1.42, 5.92, 24.7], [4.11, 0.03, 26.61], [2.74, 5.89, 26.7], [2.71, 1.99, 26.72], [4.1, 3.95, 26.75], [5.53, 3.98, 28.69], [2.74, 3.97, 28.68], [1.4, 5.92, 28.69], [1.44, 2.08, 28.72], [4.06, 3.91, 30.55], [2.75, 5.9, 30.59], [3.09, 9.85, 7.54], [4.11, 7.86, 7.08], [5.54, 7.84, 8.99], [2.76, 7.82, 9.01], [1.38, 9.82, 9.06], [1.46, 13.8, 8.94], [4.13, 7.82, 10.92], [2.73, 13.72, 10.95], [2.79, 9.8, 10.98], [4.13, 11.77, 11.02], [0.0, 11.77, 12.93], [2.77, 11.77, 12.93], [1.42, 13.69, 12.93], [1.42, 9.85, 12.93], [4.13, 11.77, 14.85], [2.77, 9.8, 14.89], [2.77, 13.73, 14.89], [4.13, 7.84, 14.93], [0.0, 7.84, 16.86], [2.77, 7.84, 16.86], [1.42, 9.76, 16.86], [1.42, 13.77, 16.86], [4.13, 7.84, 18.78], [2.77, 13.73, 18.82], [2.77, 9.8, 18.82], [4.13, 11.77, 18.86], [0.0, 11.77, 20.78], [2.77, 11.77, 20.78], [1.42, 13.69, 20.78], [1.42, 9.85, 20.78], [4.13, 11.77, 22.7], [2.77, 9.8, 22.74], [2.77, 13.73, 22.74], [4.13, 7.84, 22.78], [0.0, 7.84, 24.7], [2.77, 7.84, 24.7], [1.42, 9.76, 24.7], [1.42, 13.77, 24.7], [4.13, 7.83, 26.61], [2.84, 13.7, 26.62], [2.81, 9.8, 26.61], [4.21, 11.74, 26.61], [0.1, 11.67, 28.53], [2.85, 11.66, 28.52], [1.48, 13.61, 28.58], [1.55, 9.8, 28.6], [4.21, 11.49, 30.43], [2.61, 13.15, 30.54], [0.36, 7.06, 53.3], [3.21, 9.72, 53.31], [5.21, 2.14, 53.32], [2.85, 15.08, 53.35], [3.31, 4.25, 53.07], [4.81, 13.09, 53.4], [4.52, 8.33, 52.34], [1.54, 5.78, 52.26], [1.93, 10.84, 52.25], [1.36, 0.68, 52.06], [4.34, 3.13, 52.18], [3.88, 14.05, 52.33], [5.54, 4.33, 51.43], [2.89, 12.73, 51.48], [2.99, 2.18, 51.35], [5.21, 14.94, 51.45], [2.91, 7.22, 51.18], [0.5, 9.52, 51.19], [0.12, 1.86, 50.72], [2.59, 15.23, 50.69], [5.54, 6.8, 50.54], [3.32, 10.06, 50.58], [2.84, 4.82, 50.35], [0.33, 11.99, 50.46], [4.14, 5.92, 49.74], [4.67, 10.91, 49.7], [1.63, 8.35, 49.7], [1.32, 3.18, 49.44], [1.81, 13.64, 49.44], [4.29, 0.56, 49.44], [4.98, 4.7, 48.73], [3.77, 12.11, 48.75], [3.49, 7.12, 48.57], [5.29, 9.67, 48.56], [2.87, 2.0, 48.42], [0.25, 14.79, 48.46], [3.05, 14.8, 48.0], [0.11, 1.98, 48.0], [2.45, 9.68, 47.92], [0.71, 7.11, 47.92], [0.95, 12.09, 47.66], [2.2, 4.7, 47.66], [1.58, 0.55, 47.03], [4.57, 13.61, 46.96], [4.14, 3.17, 46.96], [4.35, 8.4, 46.73], [1.8, 10.83, 46.7], [1.35, 5.96, 46.7], [3.05, 11.95, 45.99], [0.1, 4.84, 45.99], [0.43, 10.07, 45.8], [2.73, 6.71, 45.8], [0.09, 15.12, 45.65], [3.07, 1.66, 45.65], [3.06, 9.51, 45.35], [0.09, 7.28, 45.36], [2.72, 14.57, 45.2], [0.43, 2.22, 45.2], [0.1, 12.68, 45.01], [3.05, 4.1, 45.01], [1.35, 13.81, 44.3], [1.8, 2.98, 44.3], [4.35, 0.55, 44.27], [4.14, 11.02, 44.04], [4.57, 5.77, 44.04], [1.58, 8.39, 43.97], [2.2, 12.55, 43.34], [0.95, 4.24, 43.34], [0.71, 14.95, 43.08], [2.45, 1.84, 43.09], [0.11, 9.82, 43.0], [3.05, 6.96, 43.0], [0.28, 6.96, 42.59], [2.88, 9.82, 42.59], [5.22, 1.84, 42.51], [3.49, 14.95, 42.51], [3.72, 4.24, 42.25], [4.98, 12.54, 42.25], [4.35, 8.39, 41.62], [1.79, 5.77, 41.56], [1.36, 11.02, 41.55], [1.58, 0.55, 41.32], [4.57, 2.98, 41.3], [4.13, 13.8, 41.29], [0.28, 4.1, 40.58], [2.87, 12.68, 40.58], [3.2, 2.23, 40.4], [5.5, 14.56, 40.39], [2.86, 7.28, 40.24], [0.29, 9.51, 40.24], [0.29, 1.66, 39.95], [2.87, 15.12, 39.95], [5.5, 6.72, 39.8], [3.2, 10.07, 39.79], [2.87, 4.84, 39.61], [0.28, 11.95, 39.61], [4.13, 5.96, 38.9], [4.57, 10.83, 38.89], [1.58, 8.39, 38.86], [1.36, 3.17, 38.63], [1.79, 13.61, 38.63], [4.35, 0.55, 38.57], [4.98, 4.7, 37.94], [3.72, 12.08, 37.94], [3.48, 7.11, 37.68], [5.22, 9.68, 37.68], [2.86, 1.94, 37.62], [0.25, 14.78, 37.59], [3.0, 14.77, 37.12], [0.06, 2.01, 37.17], [2.55, 9.66, 36.99], [0.74, 7.12, 36.98], [0.99, 12.12, 36.83], [2.24, 4.72, 36.86], [1.49, 0.55, 36.25], [4.55, 13.59, 36.2], [4.08, 3.21, 36.19], [4.43, 8.35, 35.89], [1.9, 10.91, 35.89], [1.42, 5.92, 35.84], [3.12, 11.96, 35.11], [0.12, 4.79, 35.24], [0.6, 10.05, 34.99], [2.81, 6.81, 35.02], [5.23, 15.25, 34.89], [2.67, 1.99, 34.94], [3.37, 9.46, 34.3], [0.15, 7.19, 34.37], [2.22, 15.12, 34.23], [5.54, 2.29, 34.22], [0.06, 12.79, 34.06], [2.8, 4.35, 34.19], [0.81, 14.3, 33.36], [1.5, 3.14, 33.54], [3.91, 0.8, 33.56], [4.76, 10.8, 33.26], [4.37, 5.7, 33.34], [1.78, 8.3, 33.25], [1.89, 13.58, 32.17], [0.66, 4.4, 32.6], [5.3, 15.23, 32.27], [2.24, 2.07, 32.37], [0.58, 9.68, 32.27], [3.06, 6.91, 32.13]], "relaxed_positions_A": [[3.09, 2.01, 7.54], [4.11, 0.02, 7.08], [5.54, 0.0, 8.99], [2.76, 15.67, 9.01], [1.38, 1.98, 9.06], [1.46, 5.95, 8.94], [4.13, 15.66, 10.92], [2.73, 5.87, 10.95], [2.79, 1.95, 10.98], [4.13, 3.93, 11.02], [0.0, 3.92, 12.93], [2.77, 3.92, 12.93], [1.42, 5.84, 12.93], [1.42, 2.0, 12.93], [4.13, 3.92, 14.85], [2.77, 1.96, 14.89], [2.77, 5.88, 14.89], [4.13, 0.0, 14.93], [0.0, 0.0, 16.86], [2.77, 0.0, 16.86], [1.42, 1.92, 16.86], [1.42, 5.92, 16.86], [4.13, 0.0, 18.78], [2.77, 5.88, 18.82], [2.77, 1.96, 18.82], [4.13, 3.92, 18.86], [0.0, 3.92, 20.78], [2.77, 3.92, 20.78], [1.42, 5.84, 20.78], [1.42, 2.0, 20.78], [4.13, 3.92, 22.7], [2.77, 1.96, 22.74], [2.77, 5.88, 22.74], [4.13, 0.0, 22.78], [0.0, 0.0, 24.7], [2.77, 0.0, 24.7], [1.42, 1.92, 24.7], [1.42, 5.92, 24.7], [4.12, 0.02, 26.62], [2.74, 5.89, 26.7], [2.72, 1.98, 26.71], [4.12, 3.94, 26.75], [5.55, 3.97, 28.68], [2.76, 3.95, 28.68], [1.43, 5.92, 28.72], [1.45, 2.07, 28.72], [4.09, 3.87, 30.58], [2.8, 5.85, 30.6], [3.09, 9.85, 7.54], [4.11, 7.86, 7.08], [5.54, 7.84, 8.99], [2.76, 7.82, 9.01], [1.38, 9.82, 9.06], [1.46, 13.8, 8.94], [4.13, 7.82, 10.92], [2.73, 13.72, 10.95], [2.79, 9.8, 10.98], [4.13, 11.77, 11.02], [0.0, 11.77, 12.93], [2.77, 11.77, 12.93], [1.42, 13.69, 12.93], [1.42, 9.85, 12.93], [4.13, 11.77, 14.85], [2.77, 9.8, 14.89], [2.77, 13.73, 14.89], [4.13, 7.84, 14.93], [0.0, 7.84, 16.86], [2.77, 7.84, 16.86], [1.42, 9.76, 16.86], [1.42, 13.77, 16.86], [4.13, 7.84, 18.78], [2.77, 13.73, 18.82], [2.77, 9.8, 18.82], [4.13, 11.77, 18.86], [0.0, 11.77, 20.78], [2.77, 11.77, 20.78], [1.42, 13.69, 20.78], [1.42, 9.85, 20.78], [4.13, 11.77, 22.7], [2.77, 9.8, 22.74], [2.77, 13.73, 22.74], [4.13, 7.84, 22.78], [0.0, 7.84, 24.7], [2.77, 7.84, 24.7], [1.42, 9.76, 24.7], [1.42, 13.77, 24.7], [4.14, 7.82, 26.61], [2.83, 13.7, 26.63], [2.8, 9.78, 26.61], [4.18, 11.73, 26.6], [0.06, 11.66, 28.51], [2.81, 11.66, 28.51], [1.44, 13.6, 28.57], [1.51, 9.79, 28.59], [4.17, 11.5, 30.42], [2.58, 13.15, 30.53], [0.35, 7.08, 53.26], [3.2, 9.74, 53.27], [5.2, 2.16, 53.28], [2.84, 15.1, 53.32], [3.29, 4.28, 53.03], [4.8, 13.12, 53.36], [4.5, 8.35, 52.3], [1.53, 5.81, 52.22], [1.92, 10.86, 52.21], [1.35, 0.7, 52.02], [4.33, 3.15, 52.14], [3.87, 14.07, 52.29], [5.52, 4.35, 51.39], [2.88, 12.75, 51.44], [2.98, 2.21, 51.31], [5.2, 14.97, 51.41], [2.9, 7.24, 51.14], [0.49, 9.54, 51.15], [0.11, 1.88, 50.68], [2.58, 15.26, 50.65], [5.53, 6.82, 50.5], [3.31, 10.08, 50.54], [2.83, 4.84, 50.31], [0.32, 12.01, 50.42], [4.13, 5.95, 49.7], [4.66, 10.93, 49.66], [1.62, 8.37, 49.66], [1.31, 3.2, 49.4], [1.79, 13.66, 49.4], [4.28, 0.59, 49.4], [4.97, 4.73, 48.69], [3.76, 12.13, 48.71], [3.48, 7.14, 48.53], [5.28, 9.7, 48.53], [2.86, 2.03, 48.38], [0.23, 14.82, 48.42], [3.04, 14.83, 47.96], [0.1, 2.01, 47.96], [2.43, 9.71, 47.88], [0.7, 7.13, 47.88], [0.94, 12.11, 47.62], [2.19, 4.73, 47.62], [1.57, 0.57, 46.99], [4.55, 13.64, 46.92], [4.13, 3.2, 46.92], [4.34, 8.42, 46.69], [1.79, 10.85, 46.66], [1.34, 5.99, 46.66], [3.04, 11.97, 45.95], [0.09, 4.86, 45.95], [0.42, 10.1, 45.76], [2.72, 6.74, 45.76], [0.08, 15.15, 45.61], [3.05, 1.69, 45.61], [3.05, 9.53, 45.32], [0.08, 7.3, 45.32], [2.71, 14.59, 45.16], [0.42, 2.25, 45.16], [0.09, 12.71, 44.97], [3.04, 4.13, 44.97], [1.34, 13.83, 44.26], [1.79, 3.01, 44.26], [4.34, 0.57, 44.23], [4.13, 11.04, 44.0], [4.56, 5.79, 44.0], [1.57, 8.42, 43.93], [2.19, 12.57, 43.31], [0.94, 4.27, 43.3], [0.7, 14.97, 43.05], [2.43, 1.86, 43.05], [0.1, 9.85, 42.97], [3.04, 6.99, 42.96], [0.27, 6.98, 42.55], [2.87, 9.85, 42.55], [5.21, 1.86, 42.47], [3.47, 14.97, 42.47], [3.71, 4.27, 42.21], [4.97, 12.57, 42.21], [4.34, 8.42, 41.58], [1.78, 5.79, 41.52], [1.35, 11.04, 41.51], [1.57, 0.58, 41.28], [4.56, 3.01, 41.26], [4.12, 13.83, 41.25], [0.27, 4.13, 40.54], [2.86, 12.71, 40.54], [3.19, 2.25, 40.36], [5.49, 14.58, 40.35], [2.85, 7.3, 40.2], [0.28, 9.53, 40.2], [0.28, 1.69, 39.91], [2.86, 15.15, 39.91], [5.48, 6.75, 39.76], [3.19, 10.09, 39.75], [2.86, 4.86, 39.57], [0.27, 11.97, 39.57], [4.11, 5.99, 38.86], [4.56, 10.85, 38.85], [1.57, 8.42, 38.83], [1.35, 3.2, 38.59], [1.78, 13.64, 38.59], [4.34, 0.57, 38.53], [4.97, 4.73, 37.9], [3.71, 12.11, 37.9], [3.47, 7.13, 37.64], [5.21, 9.71, 37.64], [2.84, 1.97, 37.61], [0.24, 14.8, 37.58], [3.0, 14.8, 37.11], [0.05, 2.03, 37.15], [2.54, 9.68, 36.98], [0.73, 7.16, 36.97], [0.99, 12.14, 36.8], [2.21, 4.74, 36.84], [1.48, 0.58, 36.2], [4.54, 13.62, 36.14], [4.06, 3.24, 36.14], [4.43, 8.36, 35.83], [1.9, 10.93, 35.87], [1.4, 5.96, 35.81], [3.11, 11.98, 35.08], [0.09, 4.83, 35.22], [0.59, 10.08, 34.98], [2.79, 6.83, 34.99], [5.23, 15.29, 34.88], [2.69, 1.98, 34.93], [3.35, 9.5, 34.3], [0.16, 7.21, 34.35], [2.24, 15.13, 34.24], [5.55, 2.32, 34.22], [0.07, 12.81, 34.06], [2.84, 4.33, 34.19], [0.83, 14.32, 33.35], [1.51, 3.15, 33.53], [3.92, 0.82, 33.52], [4.75, 10.85, 33.22], [4.37, 5.69, 33.27], [1.79, 8.31, 33.21], [1.9, 13.64, 32.14], [0.7, 4.42, 32.6], [5.31, 15.26, 32.27], [2.23, 2.06, 32.37], [0.57, 9.7, 32.28], [3.05, 6.91, 32.14]], "largest_force_eV_per_A": 0.026}, "notes_on_the_results": {"warnings": ["Cu₃VSe₄'s bare levels, and so the dipole, are those of its partly filled plane, and may be far from a real surface's. So may the line-up, where the crystals hardly bond.", "In the slab of Y₂MoO₆, the elements' potentials have shifted from the bulk's by amounts that differ by 0.32 eV, and their mean places its edges.", "In r²SCAN's narrower gaps the two crystals' bands overlap, so charge that passes between them may make the offsets too small."]}, "run_times": ["structure search with the learned potential PET-MAD and D3 (240 atoms): 818 s on 16 vCPUs (Intel Xeon).", "r²SCAN+rVV10 potentials and edges of a bulk crystal in our DFT code, 2 runs (8 to 36 atoms): 6 to 29 s each on 16 vCPUs (Intel Xeon).", "HSE06 band edges of a bulk crystal in our DFT code (8 atoms): 11 s on 16 vCPUs (Intel Xeon).", "HSE06 band edges of a bulk crystal in our DFT code (36 atoms): 14 s on 60 vCPUs (AMD EPYC).", "r²SCAN+rVV10 relaxation of a slab in our DFT code, 5 runs (96 to 240 atoms): 174 to 4,159 s each on 16 vCPUs (AMD EPYC, Intel Xeon).", "r²SCAN+rVV10 single point of a slab in our DFT code, 5 runs (96 to 240 atoms): 121 to 1,157 s each on 16 vCPUs (AMD EPYC, Intel Xeon)."]}